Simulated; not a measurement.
{"film": "amorphous In–Ga–Zn oxide (In:Ga:Zn = 5:1:6)", "defect": "two H in an oxygen vacancy", "series": "Pairs of H in oxygen vacancies in amorphous In–Ga–Zn oxide (In:Ga:Zn = 5:1:6), from site to site", "method": "Plane-wave PAW DFT in our DFT code, at the one k-point (¼, ¼, ¼) and at the film's own fixed lattice. r²SCAN found the structures, with the middle of a smooth cutoff at 330 eV in the searches and then at 540 eV. HSE06, DD-PBE0 and HISS are single points at those structures, at 510 eV. DD-PBE0 has 1/ε∞ = 0.256 of exact exchange, by the film's calculated ε∞, and HISS is a double range-separated hybrid. An even number of electrons was relaxed without spin, and then tested for a lower magnetic state in r²SCAN, but in the hybrids only at saddles with a narrow gap. \"HSE06, relaxed\" is no single point, but has each structure converged again in HSE06. At each charge DFT relaxed starting structures about the site, and for a full shell that stayed there a learned potential proposed more. The lowest form at the site was taken, which needn't be the lowest in the cell. Where hops were searched, it then settled, step by step, into any lower minimum that it reaches with its electrons kept, either over less than 0.2 eV or, if that minimum is no hop away, by a way no higher than its lowest hop. Values are for the settled form unless they say otherwise. At charge 0 only forms with both H on metals were searched, and others may lie lower. At +2, which was searched less widely, the pair is H₂, or one H on metal with a hydroxyl near it. A hop moves an O or H by over 1.5 Å to another site, or changes what an H is bonded to. It keeps any trapped electrons at every minimum and saddle on its way, and in r²SCAN has a barrier back of at least 0.15 eV. Its barrier is r²SCAN's highest saddle over the start, with no zero-point energy or correction for images. Where it has several, those within 0.1 eV of that one were tested too, and some lower ones, as where its prefactor is large. Its rate adds the waiting time over any of them that lengthens the wait by a quarter or more in some method. An untested one may still be the slowest. A rate is along that one way, and counts no time in any minimum but the start. A hop's end may fall further. A single hop may be undone, so these aren't the activation energies of diffusion. Climbing-image nudged elastic bands (NEBs) ran towards the likeliest neighbouring minima. A saddle was sought at each hump, and any that converged was relaxed down both sides, until saddles, or NEBs with no hump, joined the two ends, or a few rounds had run. The lowest hops found are given, with each sort of end in turn. Rates are from harmonic transition-state theory with quantum modes and no thermal expansion, times Skodje and Truhlar's tunnelling factor for a parabolic barrier. A prefactor is one saddle's rate divided by exp(−barrier/kT), so it includes the zero-point energy, which the barrier leaves out. Every method's rate has r²SCAN's prefactor, in which any other mode within 15 cm⁻¹ of zero counts as 15. The modes are the whole cell's, at the lower cutoff. Structures and charges are r²SCAN's. In, Ga and Zn count as bonded to O within 2.65, 2.35 and 2.5 Å, and to H within 2.45, 2.2 and 2.25. A bond to O is broken or made if it passes that by 0.15 Å on both sides. Coordinates are in Å from the O, the vacant site, the H or the middle of two H.", "film's_making": "The film is modelled by 7 cubic, periodic and stoichiometric cells of 162 atoms, with no surface and no hydrogen of their own. A learned potential cooled each from a melt, at 10 K/ps from 1,900 to 700 K, at no pressure. 1 more of this film's cells was dropped for beginning to crystallise. r²SCAN relaxed the cells to zero pressure, though a cube keeps a shear stress of about 1 GPa, and aged them: it put a vacancy (neutral, and +2) or a proton at each O, or a hydride beside each metal atom, relaxed, undid that and relaxed again, and kept any form that was over 0.04 eV lower with no O–O or metal–metal bond. A wider search can still find lower ones. A sputtered or ALD film isn't made so, and its structure may differ.", "known_errors": "At 34 sites r²SCAN's search was repeated with twice the effort and another seed. Of their 50 lowest barriers, 37 stayed within 0.05 eV. The rest moved by a median of 24%, and three several-fold, mostly as the defect began in another form. At the full cutoff and with opposite finite differences, 12 hops' r²SCAN prefactors moved by 0.08 of a decade (root mean square; 20%), but the harmonic approximation itself wasn't tested. Converged again in cells eight times as large, in r²SCAN at the lower cutoff, 61 barriers moved by 0.10 eV (root mean square; 12% of their mean), and most where the defect rearranges the film widely. Nine more had saddles whose filled level lay over r²SCAN's conduction edge or within 0.3 eV of it, and at least four of those ionised. Even with their electrons kept at the defect, the nine fell by 25% on average (17% in HSE06 at those structures), and two by over 75%. At the same structures, 31 r²SCAN barriers differed in VASP by 0.05 eV (root mean square; 6%). Against the RPA at the same structures, 36 barriers of defects with H were on average 12% lower in r²SCAN, and 7 to 8% in HSE06 and DD-PBE0, while HISS's scattered by 12%. For 24 of bare vacancies, the root mean square difference was 5% in HSE06 and DD-PBE0, 10% in r²SCAN and 14% in HISS.", "lab_check": "We found no measured barrier or rate that is known to be this defect's, so these values are unchecked. Models of films' anneals and transistors' drift that were built on like calculations have missed their tests against measurements.", "cell": {"atoms": "In30 Ga6 Zn36 O90", "side_Å": 12.75, "film's_density_g/cm³": 6.14}, "site": "cell 6, site 130 (InZn2), an O that was chosen at random, apart from its cell's others", "charges": [{"charge": "0", "start": {"vacant_O_site_in_the_perfect_film": {"its_metals_(and_how_many_O_each_has)": "Zn at 1.90 Å (4 O), Zn at 1.93 Å (4 O), In at 2.09 Å (5 O)", "Bader_charge_e": -1.28, "electron's_potential_energy_over_the_mean_at_O_eV": 0.24}, "hydrogen_is": "two H on metals", "hydrogen": [{"nearest_O_Å": 2.606, "its_metals": "In at 1.77 Å (4 O)", "other_H_Å": 2.609, "Bader_charge_e": -0.41}, {"nearest_O_Å": 2.713, "its_metals": "Zn at 1.61 Å (3 O), Zn at 1.76 Å (3 O)", "other_H_Å": 2.609, "Bader_charge_e": -0.48}]}, "search": "91 relaxations at neighbouring places, 28 NEBs and 35 saddles", "ionising": "It can give electrons to the conduction band, as it becomes one H on metal and a hydroxyl. In r²SCAN the lowest such way found has its top 0.87 eV over the start. That is only an upper bound, and has no rate, since the band lies well over its true edge at this k-point.", "hops": [{"hop": "H moves among the metals", "saddles_on_the_way": 1, "H_moves_Å": [2.32, 2.25], "film's_change": {"furthest_move": "O by 1.46 Å", "move_over_0.5_Å": "3 O and 1 Zn", "bonds_broken": "3 In–O and 1 Zn–O", "bonds_made": "3 In–O"}, "saddle": {"its_unstable_mode_moves_most": "H", "hydrogen": [{"nearest_O_Å": 2.702, "its_metals": "Zn at 1.73 Å (3 O), In at 1.93 Å (5 O)", "other_H_Å": 2.54, "Bader_charge_e": -0.46}, {"nearest_O_Å": 2.6, "its_metals": "Zn at 1.64 Å (2 O), Zn at 2.15 Å (3 O)", "other_H_Å": 2.54, "Bader_charge_e": -0.44}], "atoms_within_3.5_Å_of_the_moving_H_xyz": "H 0.00 0.00 0.00; Zn -0.92 -1.28 0.43; Zn 0.92 0.63 1.83; Zn -0.57 0.68 -2.20; H 1.30 -1.06 1.91; O -0.57 2.01 1.55; O -2.25 0.70 -1.22; O 0.14 -2.79 -0.06; O 2.38 1.50 0.87; O -0.35 2.66 -1.47; O -2.50 -1.01 1.47; Zn -2.00 0.83 2.20; O 2.61 -1.25 -1.16; O 0.01 -1.11 -3.00; In 2.24 -2.20 0.66; In 1.55 2.78 -0.61; In -2.07 2.57 -0.17; Zn 3.27 0.44 -0.52; O 2.30 1.32 -2.05; Zn 1.84 -0.43 -2.88", "imaginary_wavenumber_cm⁻¹": 151}, "end": {"hydrogen_is": "two H on metals", "hydrogen": [{"nearest_O_Å": 2.747, "its_metals": "Zn at 1.65 Å (3 O), Zn at 1.84 Å (2 O)", "other_H_Å": 2.627, "Bader_charge_e": -0.47}, {"nearest_O_Å": 2.591, "its_metals": "Zn at 1.69 Å (2 O), Zn at 1.79 Å (4 O)", "other_H_Å": 2.627, "Bader_charge_e": -0.45}]}, "end_over_the_start_eV": {"r²SCAN": 0.18, "HSE06": 0.23, "DD-PBE0": 0.24, "HISS": 0.34, "HSE06, relaxed": 0.23}, "barrier_eV": {"r²SCAN": 0.35, "HSE06": 0.42, "DD-PBE0": 0.43, "HISS": 0.57, "HSE06, relaxed": 0.42}, "barrier's_range_across_methods": {"eV": 0.23, "percent_of_their_mean": 52}, "repeats": [{"method": "Exact exchange with RPA correlation in our DFT code, on r²SCAN's orbitals, with a screening cutoff of 200 eV and at the same k-point and structures. The program warns of so coarse a mesh, but in one InGaZnO₄ cell a 2×2×2 one moved a level and two barriers by under 0.01 eV (about 1% of a barrier).", "barrier_eV": 0.45}], "zero-point_change_eV": -0.07, "rates": {"100 °C": {"prefactor_THz": 150.0, "log10_of_the_rate_per_second": {"r²SCAN": 9.5, "HSE06": 8.5, "DD-PBE0": 8.3, "HISS": 6.4, "HSE06, relaxed": 8.4}, "range_in_decades": 3.1, "H's_rate_over_D's": 1.3}, "250 °C": {"prefactor_THz": 100.0, "log10_of_the_rate_per_second": {"r²SCAN": 10.7, "HSE06": 9.9, "DD-PBE0": 9.9, "HISS": 8.5, "HSE06, relaxed": 9.9}, "range_in_decades": 2.2, "H's_rate_over_D's": 1.3}, "400 °C": {"prefactor_THz": 86.0, "log10_of_the_rate_per_second": {"r²SCAN": 11.4, "HSE06": 10.8, "DD-PBE0": 10.7, "HISS": 9.6, "HSE06, relaxed": 10.8}, "range_in_decades": 1.7, "H's_rate_over_D's": 1.2}}}, {"hop": "from two H on metals to H₂", "saddles_on_the_way": 2, "H_moves_Å": [1.61, 2.65], "film's_change": {"furthest_move": "Zn by 1.01 Å", "move_over_0.5_Å": "3 Zn and 1 O", "bonds_broken": "2 In–O and 2 Zn–O", "bonds_made": "1 In–O and 2 Zn–O"}, "saddle": {"its_unstable_mode_moves_most": "H", "hydrogen": [{"nearest_O_Å": 2.702, "its_metals": "In at 1.95 Å (4 O)", "other_H_Å": 0.907, "Bader_charge_e": -0.24}, {"nearest_O_Å": 2.675, "its_metals": "Zn at 1.84 Å (3 O), Zn at 2.18 Å (3 O), In at 2.36 Å (4 O)", "other_H_Å": 0.907, "Bader_charge_e": -0.01}], "atoms_within_3.5_Å_of_the_moving_H_xyz": "H 0.00 0.00 0.00; H 0.88 -0.12 0.17; Zn -0.81 1.64 0.10; Zn -2.04 -0.40 -0.63; In 1.49 -1.45 -1.12; O 0.29 1.91 1.85; O 0.74 2.44 -0.89; Zn -0.16 -2.08 1.86; O 0.56 -2.82 0.14; Zn 1.68 1.35 -2.20; O 1.15 -0.41 -2.88; O -2.14 -2.18 0.85; O -1.85 -1.85 -1.89; Zn -2.61 -0.69 2.03; O -1.02 -0.78 3.17", "imaginary_wavenumber_cm⁻¹": 450}, "end": {"hydrogen_is": "H₂", "hydrogen": [{"nearest_O_Å": 2.315, "its_metals": "In at 2.39 Å (5 O)", "other_H_Å": 0.754, "Bader_charge_e": -0.15}, {"nearest_O_Å": 1.842, "other_H_Å": 0.754, "Bader_charge_e": 0.08}], "trapped_electrons": {"of_the_highest_filled_level": "Zn with 3 O has 16% (and gains 0.47 e), Zn with 3 O has 16% (and gains 0.44 e), In with 4 O has 8% (and gains 0.30 e)", "closest_of_those_metals": "Zn–Zn at 2.57 Å, against 3.20 in the perfect film"}}, "end_over_the_start_eV": {"r²SCAN": 0.56, "HSE06": 0.66, "DD-PBE0": 0.68, "HISS": 0.92, "HSE06, relaxed": 0.65}, "barrier_eV": {"r²SCAN": 1.29, "HSE06": 1.43, "DD-PBE0": 1.46, "HISS": 1.71, "HSE06, relaxed": 1.42}, "barrier's_range_across_methods": {"eV": 0.42, "percent_of_their_mean": 29}, "zero-point_change_eV": -0.04, "rates": {"100 °C": {"prefactor_THz": 20.0, "log10_of_the_rate_per_second": {"HSE06": -6.0, "DD-PBE0": -6.4, "HISS": -9.8, "HSE06, relaxed": -5.9}, "range_in_decades": 3.9, "H's_rate_over_D's": 1.3}, "250 °C": {"prefactor_THz": 17.0, "log10_of_the_rate_per_second": {"HSE06": -0.6, "DD-PBE0": -0.8, "HISS": -3.2, "HSE06, relaxed": -0.4}, "range_in_decades": 2.8, "H's_rate_over_D's": 1.3}, "400 °C": {"prefactor_THz": 16.0, "log10_of_the_rate_per_second": {"HSE06": 2.5, "DD-PBE0": 2.3, "HISS": 0.4, "HSE06, relaxed": 2.6}, "range_in_decades": 2.2, "H's_rate_over_D's": 1.3}}, "notes": ["At the saddle, in r²SCAN, the highest filled level lies over the conduction edge or within 0.3 eV of it, so in a larger cell the band may take its electrons."]}, {"hop": "from two H on metals to one H on metal and a hydroxyl", "saddles_on_the_way": 1, "H_moves_Å": [0.18, 2.53], "film's_change": {"furthest_move": "Zn by 0.98 Å", "move_over_0.5_Å": "2 Zn", "bonds_broken": "2 Zn–O", "bonds_made": "1 Zn–O"}, "saddle": {"its_unstable_mode_moves_most": "H", "hydrogen": [{"nearest_O_Å": 2.61, "its_metals": "Zn at 1.67 Å (2 O), In at 1.86 Å (5 O)", "other_H_Å": 3.278, "Bader_charge_e": -0.44}, {"nearest_O_Å": 1.372, "next_O_Å": 2.67, "between_those_O_Å": 3.16, "nearest_O's_metals": "Zn at 2.02 Å (4 O), In at 2.14 Å (6 O), In at 2.20 Å (6 O)", "its_metals": "Zn at 1.73 Å (2 O), Zn at 2.15 Å (4 O), Zn at 2.15 Å (3 O)", "other_H_Å": 3.278, "Bader_charge_e": 0.05}], "atoms_within_3.5_Å_of_the_moving_H_xyz": "H 0.00 0.00 0.00; O -0.51 1.27 0.08; Zn 1.48 -0.64 0.63; Zn -1.96 0.10 0.89; Zn -0.45 -2.09 -0.23; O 2.55 0.69 -0.43; O -1.25 -0.50 2.57; O -2.34 -1.74 0.15; In -1.93 1.84 -1.51; O 2.02 0.15 2.35; In 1.70 1.99 -1.89; O -2.00 -0.08 -2.54; H 2.59 -1.88 0.71; In -0.25 3.26 0.84; O -0.17 1.92 -2.81; O -3.30 1.15 0.00", "imaginary_wavenumber_cm⁻¹": 1273}, "end": {"hydrogen_is": "one H on metal and a hydroxyl", "hydrogen": [{"nearest_O_Å": 2.608, "its_metals": "Zn at 1.85 Å (2 O), In at 1.90 Å (4 O)", "other_H_Å": 3.817, "Bader_charge_e": -0.46}, {"nearest_O_Å": 0.98, "next_O_Å": 1.83, "between_those_O_Å": 2.8, "nearest_O's_metals": "Zn at 2.03 Å (4 O), In at 2.16 Å (6 O), In at 2.31 Å (6 O)", "other_H_Å": 3.817, "Bader_charge_e": 0.59}], "trapped_electrons": {"of_the_highest_filled_level": "Zn with 2 O has 20% (and gains 0.68 e), Zn with 3 O has 19% (and gains 0.51 e)", "closest_of_those_metals": "Zn–Zn at 2.48 Å, against 3.20 in the perfect film"}}, "end_over_the_start_eV": {"r²SCAN": 0.31, "HSE06": 0.29, "DD-PBE0": 0.31, "HISS": 0.53, "HSE06, relaxed": 0.29}, "barrier_eV": {"r²SCAN": 1.31, "HSE06": 1.47, "DD-PBE0": 1.49, "HISS": 1.83, "HSE06, relaxed": 1.42}, "barrier's_range_across_methods": {"eV": 0.53, "percent_of_their_mean": 35}, "zero-point_change_eV": -0.1, "rates": {"100 °C": {"prefactor_THz": 7700.0, "log10_of_the_rate_per_second": {"r²SCAN": -1.8, "HSE06": -3.9, "DD-PBE0": -4.3, "HISS": -8.9, "HSE06, relaxed": -3.3}, "range_in_decades": 7.1, "H's_rate_over_D's": 3.3}, "250 °C": {"prefactor_THz": 2300.0, "log10_of_the_rate_per_second": {"r²SCAN": 2.8, "HSE06": 1.2, "DD-PBE0": 1.0, "HISS": -2.3, "HSE06, relaxed": 1.7}, "range_in_decades": 5.1, "H's_rate_over_D's": 2.0}, "400 °C": {"prefactor_THz": 1500.0, "log10_of_the_rate_per_second": {"r²SCAN": 5.4, "HSE06": 4.2, "DD-PBE0": 4.0, "HISS": 1.4, "HSE06, relaxed": 4.5}, "range_in_decades": 3.9, "H's_rate_over_D's": 1.7}}, "notes": ["At the end, in r²SCAN, the highest filled level lies over the conduction edge or within 0.3 eV of it, so in a larger cell the band may take its electrons.", "Its prefactor is unusually large, as the modes are much softer at the saddle. The harmonic rate may be too high."]}]}], "note_on_the_runs": "A run of rough relaxations has up to four, with the time of all and the steps of the longest.", "run_times": ["rough r²SCAN relaxations of a search, in our DFT code, 24 runs (163 atoms): 204 to 682 s each on 8 vCPUs (AMD EPYC).", "rough r²SCAN bands, with their saddles and descents, in our DFT code, 28 runs (163 atoms): 111 to 4,169 s each on 8 vCPUs (AMD EPYC).", "r²SCAN saddle search and single point, in our DFT code, 4 runs (163 atoms): 170 to 343 s each on 8 vCPUs (AMD EPYC).", "single points in HSE06, DD-PBE0, HISS, with the search for lower states, in our DFT code, 6 runs (163 atoms): 37 to 88 s each on one H200.", "HSE06 saddle search and single point, in our DFT code, 3 runs (163 atoms): 36 to 54 s each on one H200.", "r²SCAN relaxation and single point, in our DFT code, 3 runs (163 atoms): 178 to 254 s each on 8 vCPUs (AMD EPYC).", "HSE06 relaxation and single point, in our DFT code, 3 runs (163 atoms): 20 to 22 s each on one H200.", "the whole cell's rough r²SCAN force constants, by finite differences, in our DFT code, 4 runs (163 atoms): 149 to 184 s each on one H200.", "single point with r²SCAN, then the RPA, in our DFT code, 2 runs (163 atoms): 79 s each on one H200."]}